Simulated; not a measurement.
{"property": "local vibrational modes of a defect", "host": "zinc-blende BAs", "formula": "BAs", "defect": "an interstitial H", "symbol": "H_i", "charge": "+1", "space_group_of_the_host": "F-43m", "series": ["Local modes of an interstitial atom in zinc-blende BAs", "Local modes of H_i in zinc-blende BAs, by charge", "Local modes of H_i(+1) across hosts"], "method": "Every value is calculated by DFT, and not measured, in the plane-wave PAW program VASP 6.6.1, and is in the meta-GGA r²SCAN unless it's under another method's name. The cell has 64 sites, on the lattice of r²SCAN in our DFT code, with a shifted 2×2×2 k-mesh, a cutoff of 500 eV and the PAW files As_GW, B_GW and H_GW. Its charge has a uniform background, and its forces no correction for that. Each run began with a rough one in PBEsol, from neutral atoms, whose mismatch in charge can set off a BRMIX warning there. The form and spin that it starts from were the lowest at this charge in HSE06, in a search of many sites, shapes and spins in our DFT code, on an earlier build, in which this charge is stable for some Fermi levels. That leaves out states whose carrier spreads into the host's bands. Such a search misses a lower form in about 4% of cases. r²SCAN relaxed that start, and moved the light atom (H#1) by ±0.02 Å along three axes. The other force constants began as the perfect supercell's in r²SCAN, with guessed springs for new bonds. Those that a local mode needs were then calculated, by further moves along it, until at least 95% of it lay along calculated moves. That analysis is by our own code. To compare methods, r²SCAN, the screened hybrid HSE06 and the GGAs PBEsol and RPBE were each set to relax the defect in a cell of 64 sites with one k-point, and to move it there along the highest of those modes, up to three (only the highest of a degenerate set), allowing for a small change in their shape. All keep that one lattice. Each method's own would change its values. A stretch's anharmonic levels solve Schrödinger's equation on r²SCAN's curve along that mode alone. That leaves out its coupling to bends, rotation and the neighbours' own motion, which matters most for H between two atoms or in a strong hydrogen bond. There is no dispersion term, spin–orbit coupling, temperature or zero-point expansion of the lattice.", "lab_check": "For modes of H, r²SCAN passed a check against 43 measured lines, mostly stretches, in Si, Ge, III–V and II–VI compounds and oxides. Taking the anharmonic fundamental where one is given, it was 3.3% off on average and 12% at worst, and its changes between defects in one host were 15% off, with the right sign in all 61 that were over 3%. Ten of those stretches have only a harmonic value, which was 5% too high on average. With the same anharmonic shifts, HSE06 was about 4% off (mostly too high), PBEsol 6% (mostly too low) and RPBE 3%. Over both H and heavier atoms, 45 isotope shifts were 4.6% off. Most of the measured lines were read in abstracts, reviews and tables, and no mode in a gap of the host's bands was among them.", "known_error": "No larger cell was tried in this host. In silicon, a cell of this size with this k-mesh mostly gave wavenumbers up to 3% lower than one of 216 sites, and another structure for H beside Pt or Ag. Harder PAW files at 950 eV changed 115 defects' modes by 0.5% on average and 7% at most. Moving every atom changed three defects' by at most 0.2%. A mode near a band's edge can count as local in one cell and not in another, and one can be missed if it's weakly localised, above all in a gap, or if it lies mostly on a displaced neighbour. Under 1,000 cm⁻¹ HSE06's values, which come from its forces, are now and then rough. ", "definitions": "A local mode here lies outside the perfect crystal's phonon bands (over 1% above their top, or in a gap and 2.5% clear of them), and has at least 30% of its kinetic energy on the light atoms and their neighbours. The defect's other atoms may have modes of their own, which are given apart, and only where they were calculated and lie over 2% above the bands. The point group is that of the atoms within about 3 Å of the defect, to 0.05 Å. Modes that it makes degenerate are given as one, at their mean, since the cell's shape and its k-points can split them, and can lower the point group too. Wavenumbers are harmonic unless they're called anharmonic, and are for each element's commonest isotope. Whether a mode shows in infrared absorption or Raman scattering isn't calculated. A light atom's force constants and own wavenumbers are with every other atom held, along its three principal axes, and aren't lines of a spectrum. Its quartiles are those of the wavenumbers among which its kinetic energy along that axis is shared once all atoms move. Inside the host's bands these are rough, since they rest mostly on the perfect crystal's force constants, and are no sharp lines. A small v is a vacancy.", "notes": ["RPBE has no value for a mode that may mix strongly with others in that method, or that it found unstable."], "structure_in_r²SCAN": {"shape": "One H lies between the sites, with 1 B at 1.27 Å. Of the host's other atoms, these have drawn apart: B–As from 2.07 to 2.77 Å.", "point_group": "Cs", "atoms_Å": {"H#1": "0.000 0.000 0.000", "B#2": "0.989 -0.551 0.565", "As#3": "-0.599 1.054 -1.039", "As#4": "2.040 -1.596 -0.823", "As#5": "2.038 0.838 1.610"}, "largest_force_left_eV/Å": 0.008}, "electrons_in_r²SCAN": {"net_spin_μB": 0, "least_gap_within_one_spin_at_the_k_point_eV": 1.22, "energies_of_other_net_spins_above_it_unrelaxed_with_64_sites_and_one_k_point_eV": {"2 μB": 1.4}}, "top_of_the_host's_phonon_bands_in_r²SCAN": "732 cm⁻¹, from the force constants of a perfect cell of 216 sites. Those lack the long-range field of the longest longitudinal optical waves, which may lie higher, or in a gap. Without that field a gap among the optical bands can also close, and a mode in it then isn't listed.", "local_modes": [{"r²SCAN_wavenumber_cm⁻¹": 2318, "degeneracy": 1, "lies": "217% above the host's phonon bands", "motion": "H#1 moves to and fro between B#2 and As#3, lengthening one distance as it shortens the other: an asymmetric stretch.", "shares_of_its_kinetic_energy": {"H#1": 0.98, "B#2": 0.02}, "moves_for_a_longest_of_1": {"H#1": "-0.65 0.53 -0.54"}, "changes_of_bonds_with_those_moves": {"H#1–B#2": 1.03, "H#1–As#3": -0.95}, "direction_of_H#1's_move": "6° from a ⟨111⟩ direction", "isotopes_in_r²SCAN": [{"change": "D in place of H at H#1", "wavenumber_cm⁻¹": 1660, "shift_cm⁻¹": -657.8, "ratio_of_H's_to_D's": 1.396}, {"change": "¹⁰B in place of ¹¹B at B#2", "wavenumber_cm⁻¹": 2320, "shift_cm⁻¹": 2.4}], "anharmonic_in_r²SCAN": {"fundamental_cm⁻¹": "not given, as the stretch pulls on the neighbours too hard for one coordinate to describe it, which makes its harmonic value rough too", "change_in_B#2–H#1_in_Å_and_energy_in_eV": ["-0.310 1.364", "-0.155 0.270", "0.000 0.000", "0.155 0.224", "0.310 0.964"]}, "by_method_with_64_sites_and_one_k_point_cm⁻¹": {"r²SCAN": 2243, "HSE06": 2248, "PBEsol": 2176, "RPBE": 2239}, "methods'_range_as_%_of_their_mean": 3.2}, {"r²SCAN_wavenumber_cm⁻¹": 903, "degeneracy": 1, "lies": "23% above the host's phonon bands", "shares_of_its_kinetic_energy": {"H#1": 0.64, "B#2": 0.3, "As#3": 0.03}, "moves_for_a_longest_of_1": {"H#1": "-0.69 -0.53 0.49", "B#2": "0.16 -0.09 0.10"}, "changes_of_bonds_with_those_moves": {"H#1–B#2": 0.3, "H#1–As#3": 0.44}, "direction_of_H#1's_move": "9° from a ⟨111⟩ direction", "isotopes_in_r²SCAN": [{"change": "D in place of H at H#1", "no_value": "It then mixes with other modes, or no longer counts as local."}, {"change": "¹⁰B in place of ¹¹B at B#2", "wavenumber_cm⁻¹": 917, "shift_cm⁻¹": 13.7}], "note": "In a cell of 64 sites with one k-point it changed its shape, or by over 6%, so its value is less sure, and the methods aren't compared on it."}, {"r²SCAN_wavenumber_cm⁻¹": 370, "degeneracy": 1, "lies": "in the gap between the host's phonon bands, from 324 to 615 cm⁻¹", "shares_of_its_kinetic_energy": {"B#2": 0.5, "H#1": 0.21, "As#5": 0.09, "As#4": 0.09, "As#3": 0.02}, "moves_for_a_longest_of_1": {"H#1": "-0.88 -0.37 0.31", "B#2": "-0.22 0.28 -0.29", "As#4": "0.05 -0.05 0.00", "As#5": "0.05 0.00 0.05"}, "changes_of_bonds_with_those_moves": {"H#1–As#3": 0.15}, "direction_of_H#1's_move": "26° from a ⟨111⟩ direction", "isotopes_in_r²SCAN": [{"change": "D in place of H at H#1", "wavenumber_cm⁻¹": 340, "shift_cm⁻¹": -30.1, "ratio_of_H's_to_D's": 1.089}, {"change": "¹⁰B in place of ¹¹B at B#2", "wavenumber_cm⁻¹": 379, "shift_cm⁻¹": 8.8}], "note": "In a cell of 64 sites with one k-point it changed its shape, or by over 6%, so its value is less sure, and the methods aren't compared on it."}], "light_atoms_in_r²SCAN": [{"atom": "H#1", "neighbours_Å": {"B#2": 1.265, "As#3": 1.597}, "angle_between_them_°": 151, "principal_axes": [{"axis": "-0.65 0.54 -0.54", "force_constant_eV/Å²": 19.5, "own_wavenumber_cm⁻¹": 2292, "quartiles_cm⁻¹": [2320, 2320, 2320]}, {"axis": "0.76 0.48 -0.44", "force_constant_eV/Å²": 2.1, "own_wavenumber_cm⁻¹": 754, "quartiles_cm⁻¹": [370, 900, 900]}, {"axis": "-0.02 0.69 0.72", "force_constant_eV/Å²": 0.23, "note": "It's nearly free or unstable this way, and far from harmonic."}], "harmonic_zero_point_energy_saved_by_D_meV": 57}], "bonds_by_method_with_64_sites_and_one_k_point_Å": {"H#1–B#2": {"r²SCAN": 1.255, "HSE06": 1.257, "PBEsol": 1.258, "RPBE": 1.248}}, "host_crystal": {"primitive_cell_Å": ["2.3922 -2.3922 0.0000", "-2.3922 0.0000 -2.3922", "2.3922 2.3922 0.0000"], "supercell_matrices": {"64 sites": [[-2, 0, 2], [-2, 0, -2], [-2, -4, -2]]}}, "run_times": ["r²SCAN relaxation, force constants and local modes, in VASP, in the small cell, on a 2×2×2 k-mesh (65 atoms): 1,830 s on 16 vCPUs (AMD EPYC).", "r²SCAN relaxation and displacements, in VASP, in the small cell (65 atoms): 238 s on 16 vCPUs (AMD EPYC).", "HSE06 relaxation and displacements, in VASP, in the small cell (65 atoms): 395 s on 32 vCPUs (Intel Xeon).", "PBEsol relaxation and displacements, in VASP, in the small cell (65 atoms): 122 s on 16 vCPUs (AMD EPYC).", "RPBE relaxation and displacements, in VASP, in the small cell (65 atoms): 141 s on 16 vCPUs (Intel Xeon).", "r²SCAN single point at another spin, in VASP, in the small cell (65 atoms): 48 s on 16 vCPUs (AMD EPYC)."]}